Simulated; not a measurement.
{"material": "Fm-3m NbN(100) on R-3m RbLaS₂(10-14)", "family": "metals on semiconductors and insulators", "design": {"substrate": "RbLaS2", "film": "NbN", "fit": 1}, "method": "One abrupt interface between two stoichiometric slabs in vacuum, at 0 K, with the film strained to the substrate. Indices are on the axes of each space group's standard setting. Each crystal was relaxed beforehand in r²SCAN+rVV10 in VASP. The learned potential PET-MAD ranked its faces and endings, and with D3 chose the arrangement, and but for magnetic metals and some other magnets set the film's thinning and inner displacements and each slab's far face, which DFT holds as they are. r²SCAN+rVV10 in our DFT code (PAW, 480 eV, dipole correction) relaxed up to 6 Å on each side of the interface, and the same atoms of each slab alone, for up to three pairs of endings. The values are those of the pair with the highest work of separation less the cost of its two cuts, which is the potential's less what the bare slabs gain in DFT. Band edges are those of the unstrained bulk crystals in HSE06, plus any spin–orbit shift from r²SCAN in VASP, lined up by the atoms' potentials in each slab's middle, and followed to the interface along any field there.", "check_against_measurements": {"summary": "The barriers were compared with published measurements on 249 pairs, whatever face was measured and with a pair's two barriers related by its measured gap, and were 0.45 eV off for electrons and 0.53 for holes (root mean square), with the largest misses on wide gaps. Their differences between two substrates under one metal beat predicting none, though for electrons only narrowly without the gaps of over 5 eV, but those between two metals on one substrate didn't: they were 0.44 eV off against 0.38, though 70% of those measured at 0.2 eV or more had the right sign. The works were compared with those of 62 pairs, mostly from liquid drops on ceramics or glass and then raised by 28% (the median by which the solid metals' calculated surface energies exceed their liquids' measured surface tensions), and were 0.76 J/m² too high on average, most of all on nitrides, SiC and diamond, and their differences were worse than predicting none (1.04 against 0.54 J/m²). The dipole is unchecked. Where two metals' barriers were calculated to differ by 0.65 eV or more, the measured difference was typically a third of that, so a ranking of metals is the calculation's, and may not hold in real contacts. The 25 electron barriers that were calculated at 0.6 eV or less, with 1.5 eV or more for holes, were 0.5 eV too low on average. About a fifth of the library was added after this comparison: most of its magnets, ordered alloys and semimetals, every crystal of over 24 atoms, and those with Pr, Nd or a noble gas. Eleven electron barriers with those metals, seven of them Cr's, were then 0.77 eV off, or 0.43 without Cr on BN, which was 2.2 eV too low. Three more were stopped unfinished.", "properties": {"electron barrier": {"bar": "missed, with an error in a change of substrate of 0.63 eV, against a bar of 0.40 and 1.31 for predicting no change", "least_change_taken_as_resolved": "0.65 eV"}, "hole barrier": {"bar": "missed, with an error in a change of substrate of 0.80 eV, against a bar of 0.40 and 1.71 for predicting no change", "least_change_taken_as_resolved": "0.8 eV"}}, "failed": {"a barrier's change between two metals on one substrate": "an error of 0.44 eV, against a bar of 0.40 and 0.38 for predicting no change", "work of separation": "an error in a change of 1.04 J/m², against a bar of 0.45 and 0.54 for predicting no change"}}, "known_limit": "Against measurements of liquid metals on crystals with a gap, this method's works of separation did worse than predicting no change. They are those of ideal, clean faces, and can be many times the measured ones, above all on diamond, SiC and nitrides. Our DFT code often warns that a k-mesh, which is shifted off Γ, lacks the crystal's symmetry. For 107 bulk crystals with that warning, the HSE06 gaps were within 0.1 eV of VASP's. Its effect on the slabs is untested.", "warnings": ["Nothing tests how far the two crystals would react in time, or whether this interface could be grown. Other faces, endings or oxygen contents can give very different values."], "substrate": {"formula": "RbLaS2", "space_group": "R-3m", "lattice_lengths_A": [4.295, 4.295, 22.82], "face": "(10-14)", "cells_in_the_ending": 1, "outer_planes_before_relaxing": "RbLaS, S at 0.4 Å", "on_the_relaxed_bare_face": "each element's outermost atom lies at a depth of 0.0 Å for Rb, 0.0 Å for S and 0.3 Å for La", "hse06_gap_eV": 3.43, "r2scan_rvv10_gap_without_spin_orbit_coupling_eV": 2.92, "spin_orbit_coupling_included": true, "bare_ionisation_energy_eV": 5.3, "bare_electron_affinity_eV": 1.87}, "film": {"formula": "NbN", "space_group": "Fm-3m", "lattice_lengths_A": [4.404, 4.404, 4.404], "face": "(100)", "cells_in_the_ending": 1, "outer_planes_before_relaxing": "NbN, NbN at 2.2 Å", "on_the_relaxed_bare_face": "each element's outermost atom lies at a depth of 0.0 Å for N and 0.3 Å for Nb", "note": "The lattice lengths are the unstrained crystal's, and the bare levels the strained film's.", "bare_work_function_eV": 3.03}, "fit": "4 cells of NbN(100) on 1 of RbLaS₂(10-14), with [001] along [1-210], in 39.0 Å² and 72 atoms; the film is strained by +3.1% and −2.5% in the plane and +0.2% along its normal", "values": {"electron_barrier_eV": 0.76, "hole_barrier_eV": 2.67, "work_of_separation_J_per_m2": 0.77, "shortest_distance_across_A": 2.71, "interface_dipole_eV": 0.4}, "standard_errors": {}, "definitions": {"electron_barrier_eV": "The substrate's conduction edge less the Fermi level.", "hole_barrier_eV": "The Fermi level less the substrate's valence edge.", "work_of_separation_J_per_m2": "The energy to part the interface into two relaxed slabs, with the film still strained.", "shortest_distance_across_A": "The shortest distance between an atom of the substrate and one of the film.", "interface_dipole_eV": "How far joining raises the film's levels against the substrate's, from where a common vacuum level puts them."}, "search": ["the learned potential PET-MAD, with D3's dispersion, relaxed 32 placings, and has a work of separation of 0.76 J/m² for this one", "RbLaS₂ ends, before relaxing and in one cell of its face, in RbLaS, S at 0.4 Å", "NbN ends, before relaxing and in one cell of its face, in NbN, NbN at 2.2 Å"], "other_endings": [], "bonding": "shortest distance across 2.71 Å (Nb–S, the film's atom first); contacts within 1.17 times their covalent radii and 0.7 Å of both atoms' shortest: Nb–S 5.1 per nm² at 2.71–3.14 Å, N–La 2.6 per nm² at 2.92 Å, N–Rb 2.6 per nm² at 3.12 Å, Nb–La 2.6 per nm² at 3.19 Å, Nb–Rb 2.6 per nm² at 3.28 Å", "structure": {"cell_A": [[4.295, 0.0, 0.0], [0.0, 9.081, 0.0], [0.0, 0.0, 43.2]], "symbols": "S Rb La S S Rb La S S Rb La S S Rb La S S Rb La S S Rb La S Nb N Nb N Nb N Nb N Nb N Nb N Nb N Nb N Nb N Nb N Nb N Nb N Nb N Nb N Nb N Nb N Nb N Nb N Nb N Nb N Nb N Nb N Nb N Nb N", "substrate_atoms": 24, "positions_from_the_learned_potential_A": [[0.0, 1.54, 6.85], [2.15, 7.98, 6.87], [2.15, 3.35, 7.15], [0.0, 5.35, 7.2], [2.15, 3.54, 9.94], [0.0, 0.94, 10.1], [4.29, 5.53, 10.07], [2.14, 7.47, 10.27], [0.0, 5.57, 12.99], [2.15, 2.99, 13.2], [2.15, 7.53, 13.2], [4.3, 0.4, 13.4], [2.15, 7.6, 16.11], [4.3, 5.02, 16.31], [4.3, 0.48, 16.31], [2.15, 2.43, 16.52], [4.29, 0.53, 19.21], [2.14, 7.03, 19.34], [2.14, 2.47, 19.44], [4.29, 4.44, 19.65], [2.14, 2.47, 22.4], [4.29, 0.03, 22.33], [4.29, 4.62, 22.48], [2.13, 6.48, 22.58], [4.23, 6.16, 36.07], [2.09, 6.16, 36.35], [2.08, 6.18, 34.15], [4.23, 6.18, 33.96], [4.23, 6.16, 31.8], [2.08, 6.16, 31.8], [2.11, 6.34, 29.62], [4.26, 5.98, 29.63], [4.25, 6.31, 27.42], [2.1, 6.0, 27.42], [2.11, 6.33, 25.26], [4.26, 6.12, 25.18], [4.23, 1.62, 36.07], [2.09, 1.62, 36.35], [2.08, 1.64, 34.15], [4.23, 1.64, 33.96], [4.23, 1.62, 31.8], [2.08, 1.62, 31.8], [2.11, 1.79, 29.61], [4.25, 1.43, 29.63], [4.24, 1.77, 27.43], [2.1, 1.45, 27.4], [2.11, 1.75, 25.29], [4.25, 1.54, 25.19], [2.09, 8.43, 36.07], [4.24, 8.43, 36.35], [4.23, 8.45, 34.15], [2.08, 8.45, 33.96], [2.08, 8.43, 31.8], [4.23, 8.43, 31.8], [4.26, 8.25, 29.65], [2.11, 8.61, 29.61], [2.1, 8.28, 27.4], [4.25, 8.61, 27.48], [4.25, 8.3, 25.45], [2.11, 8.5, 25.18], [2.09, 3.89, 36.07], [4.24, 3.89, 36.35], [4.23, 3.91, 34.15], [2.08, 3.91, 33.96], [2.08, 3.89, 31.8], [4.23, 3.89, 31.8], [4.26, 3.71, 29.65], [2.11, 4.08, 29.64], [2.1, 3.74, 27.45], [4.24, 4.08, 27.49], [4.25, 3.68, 25.47], [2.1, 3.92, 25.25]], "relaxed_positions_A": [[0.0, 1.54, 6.85], [2.15, 7.98, 6.87], [2.15, 3.35, 7.15], [0.0, 5.35, 7.2], [2.15, 3.54, 9.94], [0.0, 0.94, 10.1], [4.29, 5.53, 10.07], [2.14, 7.47, 10.27], [0.0, 5.57, 12.99], [2.15, 2.99, 13.2], [2.15, 7.53, 13.2], [4.3, 0.4, 13.4], [2.15, 7.6, 16.11], [4.3, 5.02, 16.31], [4.3, 0.48, 16.31], [2.15, 2.43, 16.52], [4.3, 0.57, 19.2], [2.15, 7.05, 19.39], [2.15, 2.52, 19.46], [4.3, 4.48, 19.65], [2.15, 2.53, 22.38], [4.3, 0.07, 22.37], [4.31, 4.67, 22.54], [2.15, 6.51, 22.62], [4.28, 5.96, 36.12], [2.14, 5.97, 36.4], [2.13, 5.98, 34.2], [4.28, 5.98, 34.01], [4.28, 5.96, 31.85], [2.13, 5.96, 31.85], [2.13, 6.27, 29.72], [4.28, 5.98, 29.64], [4.28, 6.21, 27.39], [2.13, 5.94, 27.52], [2.13, 6.17, 25.31], [4.28, 5.95, 25.17], [4.28, 1.42, 36.12], [2.14, 1.42, 36.4], [2.13, 1.44, 34.2], [4.28, 1.44, 34.01], [4.28, 1.42, 31.85], [2.13, 1.42, 31.85], [2.13, 1.7, 29.71], [4.28, 1.44, 29.65], [4.28, 1.67, 27.42], [2.13, 1.39, 27.5], [2.13, 1.6, 25.37], [4.28, 1.39, 25.2], [2.13, 8.23, 36.12], [4.28, 8.24, 36.4], [4.28, 8.25, 34.2], [2.13, 8.25, 34.01], [2.13, 8.23, 31.85], [4.28, 8.23, 31.85], [4.27, 8.2, 29.66], [2.13, 8.55, 29.68], [2.13, 8.18, 27.5], [4.28, 8.54, 27.51], [4.28, 8.15, 25.49], [2.13, 8.39, 25.23], [2.13, 3.69, 36.12], [4.28, 3.7, 36.4], [4.28, 3.71, 34.2], [2.13, 3.71, 34.01], [2.13, 3.69, 31.85], [4.28, 3.69, 31.85], [4.27, 3.67, 29.67], [2.13, 4.01, 29.71], [2.13, 3.67, 27.54], [4.28, 4.01, 27.53], [4.27, 3.52, 25.52], [2.13, 3.81, 25.28]], "largest_force_eV_per_A": 0.057}, "run_times": ["structure search with the learned potential PET-MAD and D3 (72 atoms): 104 s on 16 vCPUs (AMD EPYC).", "r²SCAN+rVV10 potentials and edges of a bulk crystal in our DFT code (4 atoms): 6 s on 16 vCPUs (AMD EPYC).", "HSE06 band edges of a bulk crystal in our DFT code (4 atoms): 11 s on 16 vCPUs (AMD EPYC).", "r²SCAN+rVV10 relaxation of a slab in our DFT code, 3 runs (24 to 72 atoms): 34 to 302 s each on 16 vCPUs (Intel Xeon).", "r²SCAN+rVV10 single point of a slab in our DFT code, 3 runs (24 to 72 atoms): 30 to 131 s each on 16 vCPUs (Intel Xeon)."]}